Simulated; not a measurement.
{"title": "Electromigration barriers: the Sc vacancy in ScAl", "crystal": {"formula": "ScAl", "structure": "CsCl type", "space group": "Pm-3m (221)", "r²SCAN conventional cell's edges in Å, and its angles": [3.37, 3.37, 3.37, 90.0, 90.0, 90.0]}, "method": "Plane-wave PAW DFT in our DFT code, in a periodic cell of 108 sites, at the perfect crystal's lattice at 0 K, with no spin–orbit coupling or zero-point energy. The learned potential PET-MAD proposed the starting structures, and gives none of the values. Structures and vibrations are r²SCAN's, without spin, with 0.25 eV of Gaussian smearing and k-points about 0.22 Å⁻¹ apart. Energies are single points on an interpolated mesh that is three times as fine, extrapolated from 0.15 eV of smearing to none, each with a search for lower electronic and magnetic states at 0.31 Å⁻¹. PBEsol and RPBE take those structures, scaled to their own volumes of the crystal. The smooth cutoff's middle is 360 eV in r²SCAN and 360 eV in the others. Each energy is corrected to zero pressure, by r²SCAN's stress and bulk modulus.", "lab_check": "This method missed its lab check. The main method differed from the measured values of 12 energies of vacancies' formation and migration by 12% on average; 5 elements' activation energies of self-diffusion by 3% on average; 5 elements' diffusion coefficients at high temperatures by a factor of 6.9 on average (all too low); 7 tracers' activation energies in compounds by 27% on average (5 too high); and 4 tracers' diffusion coefficients in compounds by a factor of 110 on average (all too low). Those are in Al, Co, Cu, Mo, MoSi2, Ni2Si, Ni3Al, NiAl, TiAl and W, and we found no firm value for Ru, Rh or Ir. Only the compounds' tracers were outside our limits. Compounds were taken as exactly stoichiometric, though a slight excess of one element can move their energies by more than these misses.", "our_tests": "In r²SCAN, in five or six crystals of high symmetry, cells of over twice the size moved 24 single defects' formation energies by 2% on average (0.13 eV at most), and 10 vacancies' barriers by 2% (0.08 eV). One of those cells' 9 searches for an interstitial missed its lowest form, by 0.2 eV. Denser k-points moved such energies by under 1% on average, and prefactors by up to threefold. A second search, on another potential, repeated 20 of 20 defects' barriers, and VASP's single points differed on 13 by under 1% on average (0.04 eV at most). A search can still miss a lower form or route. ", "about": "As this defect travels it carries 1 Sc atom the other way. A migration barrier is the highest saddle of the lowest route found on which the defect advances without end, over the lowest form that has the same atoms, which needn't lie on that route. How much it carries depends on its number too, so the activation energy adds its formation energy, with atoms taken from or given to the bulk. That is an effective energy at 300 °C, with the chemical potentials that the bulk's single defects set at the exact composition. Rates are from classical harmonic transition-state theory, with the forms in equilibrium with each other, and are poor for barriers under about 0.15 eV. All methods use r²SCAN's vibrations of all the free atoms, in which any mode under 1.0 THz counts as that, but for a saddle's unstable one. Diffusion is that of a walk on the listed hops. A hop with no prefactor of its own takes that of r²SCAN's limiting one, and a form with no vibrations of its own takes the entropy of r²SCAN's lowest. The walk's count of parallel paths can be threefold off. The temperatures stand for a working chip, an accelerated test and the hottest step in making its wiring, at zero pressure. The current's force isn't calculated here. Lengths are in Å, volumes in Å³, charges in e and moments in μB. Bader charges are rough, and are left out where the program found their basins unstable.", "search": {"about": "The potential tried hops of near atoms of either element into an empty site, and of two in a chain where one alone fell back. The defect had to stay within about 5 Å across, with at most three further misplaced atoms or empty sites. It sought no saddle over 7 eV. r²SCAN screened the likely hops by single points, and refined the lowest routes by climbing-image elastic bands.", "on the potential": {"forms": 5, "elastic bands": 20}, "in r²SCAN": {"single points": 3, "relaxations": 1, "elastic bands": 1}}, "effective formation energy of its lowest form, eV": {"r²SCAN": 0.74, "PBEsol": 0.78, "RPBE": 0.63, "spread": "0.15 eV, or 21% of their mean size"}, "supercell": [[10.111, 10.111, 0.0], [10.111, 0.0, 10.111], [10.111, -10.111, 0.0]], "perfect crystal, in r²SCAN": {"Al": {"mean Bader charge": -1.28, "mean Bader volume": 25.7}, "Sc": {"mean Bader charge": 1.28, "mean Bader volume": 12.6}}, "forms, with energies over each method's lowest": [{"form": 1, "energy, eV": {"r²SCAN": 0.0, "PBEsol": 0.0, "RPBE": 0.0}, "in r²SCAN": {"parts": [{"part": "Sc vacancy", "neighbours": {"Al": "8 at 2.55", "Sc": "6 at 3.49"}, "neighbours in the perfect cell": {"Al": "8 at 2.92", "Sc": "6 at 3.37"}, "neighbours' mean Bader charges": {"Al": -0.95, "Sc": 1.27}}], "structure": {"elements, in order": "Al54Sc53", "positions": [[0.2128, 0.2124, 0.2126], [3.379, -3.412, -0.0086], [3.1578, 0.2122, 0.2126], [3.1576, 0.2124, 3.1576], [3.1574, 3.1574, 0.2129], [6.6993, -6.7322, -0.0085], [6.7407, -3.3704, 0.0221], [6.7408, -3.3704, 3.3481], [6.7822, -0.0087, -0.0087], [6.7823, -0.0088, 3.379], [6.7407, 0.0223, 6.7406], [6.7822, 3.3788, -0.0084], [6.7822, 3.3788, 3.3787], [6.7406, 6.7407, 0.0221], [10.324, -6.9535, 0.2128], [10.324, -6.9534, 3.1574], [10.1025, -3.3285, -0.0089], [10.1025, -3.3286, 3.3788], [10.1333, -3.3705, 6.7408], [10.0829, -0.0281, -0.0284], [10.0829, -0.0282, 3.3986], [10.1025, -0.0085, 6.699], [10.0829, 3.3984, -0.028], [10.0829, 3.3984, 3.3983], [10.1025, 3.379, 6.6991], [10.1025, 6.699, -0.0086], [10.1025, 6.699, 3.379], [13.2683, -6.9536, 3.1572], [13.4899, -6.7321, 6.7822], [13.49, -3.3285, -0.0087], [13.49, -3.3285, 3.3788], [13.4593, -3.3706, 6.7406], [13.5095, -0.0279, -0.0282], [13.5094, -0.028, 3.3984], [13.49, -0.0084, 6.6991], [13.5095, 3.3983, -0.028], [13.5094, 3.3985, 3.3983], [13.4899, 3.3789, 6.6992], [13.4899, 6.699, 3.379], [13.4592, 6.7406, 6.7407], [16.8516, -6.7629, 6.7405], [16.8516, -3.3703, 3.3481], [16.8515, -3.3706, 6.7404], [16.8104, -0.0085, -0.0087], [16.8103, -0.0086, 3.3789], [16.8517, 0.0224, 6.7406], [16.8103, 3.3789, 3.3788], [16.8517, 3.348, 6.7407], [16.8517, 6.7405, 6.7408], [20.2443, -3.3704, 6.7406], [20.4349, 0.2126, 3.1575], [20.2134, -0.0084, 6.7822], [20.2136, 3.379, 6.7823], [23.6011, -0.0084, 6.7822], [4.9846, -1.6145, 1.6852], [5.1784, 1.6849, 1.6851], [15.0954, -8.4259, 4.9842], [15.0954, -5.1265, 1.6851], [8.497, -5.1264, 1.6851], [8.4152, -1.6958, 1.6851], [8.3972, -1.7139, 5.0842], [8.4735, 1.685, 1.6851], [8.4152, 1.6852, 5.0661], [18.6081, -8.4258, 8.4969], [8.4151, 5.0662, 1.6852], [18.5082, -5.027, 5.0839], [18.6079, -1.6143, 1.6852], [11.7962, -4.9322, 1.685], [11.7961, -5.1264, 4.9844], [11.7962, -1.6373, 1.685], [11.7963, -1.6958, 5.0662], [11.7963, -1.6143, 8.4967], [11.7961, 1.6851, 1.6852], [11.7962, 1.6853, 5.0079], [11.7962, 1.6851, 8.3031], [11.7962, 5.0079, 1.6851], [11.7962, 5.0661, 5.0661], [21.9073, -5.1265, 8.4969], [11.7962, 8.3028, 1.6851], [21.9072, -1.6142, 4.9846], [15.1118, -5.1102, 5.0007], [15.1951, -5.0272, 8.3973], [15.1773, -1.6956, 1.685], [15.1951, -1.7136, 5.0841], [15.1121, -1.6308, 8.4802], [15.1192, 1.6851, 1.6852], [15.1772, 1.6852, 5.066], [15.0955, 1.6852, 8.4969], [15.1772, 5.0661, 1.6851], [15.1952, 5.084, 5.0841], [15.112, 5.0009, 8.4805], [15.112, 8.4802, 5.0011], [25.3062, -1.7137, 8.3972], [18.5914, -5.1101, 8.4803], [18.5914, -1.6307, 5.001], [18.5081, -1.7138, 8.3969], [18.4143, 1.6851, 1.6851], [18.608, 1.6853, 4.9844], [18.5263, 1.6852, 8.4153], [18.5915, 5.001, 5.001], [18.5083, 5.084, 8.3974], [18.5915, 8.4803, 8.4803], [21.9073, -1.6957, 8.415], [21.9073, 1.6852, 5.1783], [21.9073, 1.6853, 8.4734], [21.9073, 5.0661, 8.4153], [25.2884, 1.6853, 8.4152]]}}}], "hops, with energies likewise": [{"hop": 1, "from form": 1, "to form": 1, "moves": ["Sc goes 3.62 Å along about ⟨100⟩, from Sc's site to Sc's site"], "saddle, eV": {"r²SCAN": 1.56, "PBEsol": 1.6, "RPBE": 1.32}, "r²SCAN Vineyard prefactor from form 1, THz": 14.0}], "directions": {"in any direction": {"the hops in one period of r²SCAN's route, each in some orientation and sense": [1], "limiting hop": {"r²SCAN": 1, "PBEsol": 1, "RPBE": 1}, "migration barrier, eV": {"r²SCAN": 1.56, "PBEsol": 1.6, "RPBE": 1.32, "spread": "0.27 eV, or 18% of their mean size"}, "activation energy, with its formation, eV": {"r²SCAN": 2.3, "PBEsol": 2.37, "RPBE": 1.95, "spread": "0.42 eV, or 19% of their mean size"}, "r²SCAN migration volume": 9.7, "rates": {"r²SCAN unstable mode, i THz": 2.9, "r²SCAN Vineyard prefactor from form 1, in the fixed cell, THz": 14.0, "prefactor with thermal expansion, as used, THz": 140.0, "log10 of the passages over one such saddle each way, per second, over the number of defects in the lowest form": {"100 °C": {"r²SCAN": -6.9, "PBEsol": -7.4, "RPBE": -3.7, "spread": 3.7}, "300 °C": {"r²SCAN": 0.4, "PBEsol": 0.1, "RPBE": 2.5, "spread": 2.4}, "400 °C": {"r²SCAN": 2.5, "PBEsol": 2.2, "RPBE": 4.2, "spread": 2.0}}}, "log10 of the defect's own diffusion coefficient at 300 °C, in cm²/s": {"r²SCAN": -14.5, "PBEsol": -14.8, "RPBE": -12.4}, "limiting saddle, in r²SCAN": {"moving atoms": [{"element": "Sc", "off the straight line": 0.0, "neighbours": {"Al": "4 at 2.71"}, "Bader charge": 1.31, "Bader volume": 13.8}], "structure": {"elements, in order": "Al54Sc53", "positions": [[0.3619, 0.2564, 0.2564], [3.3703, -3.3569, -0.1735], [3.3702, -0.2336, -0.2336], [3.3705, -0.2334, 3.6039], [3.3702, 3.6036, -0.2337], [6.6393, -6.758, 0.0173], [6.857, -3.4374, 0.1169], [6.857, -3.4373, 3.2533], [6.3789, 0.2565, 0.2564], [6.3787, 0.2563, 3.1139], [6.8572, 0.1168, 6.8077], [6.379, 3.114, 0.2563], [6.3787, 3.1139, 3.1138], [6.857, 6.8077, 0.1168], [10.473, -6.9971, 0.2563], [10.4731, -6.9972, 3.1138], [9.9947, -3.3033, 0.1168], [9.9946, -3.3034, 3.2534], [9.8408, -3.3704, 6.7407], [10.2126, 0.0171, 0.0172], [10.2124, 0.0172, 3.3531], [9.9944, 0.1168, 6.6736], [10.2127, 3.3532, 0.0173], [10.2125, 3.3531, 3.3531], [9.9945, 3.2536, 6.6736], [9.9948, 6.6737, 0.1168], [9.9946, 6.6737, 3.2535], [13.4814, -6.5074, 3.6036], [13.4813, -6.5673, 6.7272], [13.4813, -3.3837, -0.1734], [13.4815, -3.3836, 3.5438], [13.4814, -3.3704, 6.7405], [13.4813, -0.1017, -0.1018], [13.4815, -0.1017, 3.4721], [13.4815, -0.1735, 6.7539], [13.4811, 3.4719, -0.1017], [13.4814, 3.472, 3.472], [13.4814, 3.5438, 6.754], [13.4815, 6.754, 3.5438], [13.4815, 6.7406, 6.7405], [16.9683, -6.8575, 6.8077], [16.968, -3.3035, 3.2533], [17.1219, -3.3705, 6.7408], [16.7503, 0.0172, 0.0172], [16.7503, 0.0172, 3.3529], [16.9683, 0.1169, 6.6737], [16.7503, 3.3531, 3.3528], [16.9683, 3.2535, 6.6737], [17.1219, 6.7406, 6.7407], [19.9518, -3.3704, 6.7407], [20.5839, 0.2563, 3.1139], [20.1054, 0.1168, 6.8076], [20.1055, 3.2536, 6.8075], [23.5925, -0.1734, 6.7272], [4.967, -1.7702, 1.6851], [3.37, 1.685, 1.6848], [15.0783, -8.4258, 5.1406], [15.078, -4.9705, 1.6851], [8.5475, -5.2623, 1.6851], [8.3043, -1.4784, 1.6851], [8.3536, -1.5666, 4.9368], [8.5467, 1.6851, 1.6851], [8.3043, 1.6851, 4.8486], [18.6584, -8.4258, 8.6326], [8.3043, 4.8487, 1.6851], [18.4646, -5.1742, 4.9367], [18.6584, -1.4785, 1.6851], [11.8847, -4.9705, 1.6852], [11.6109, -5.014, 5.0969], [11.8565, -1.7247, 1.6852], [11.6911, -1.7384, 5.1087], [11.611, -1.7267, 8.3841], [11.9203, 1.6851, 1.6853], [11.8565, 1.6851, 5.0951], [11.8845, 1.6851, 8.3406], [11.8565, 5.0951, 1.6852], [11.6911, 5.1088, 5.1087], [21.722, -5.014, 8.3842], [11.8847, 8.3409, 1.6852], [21.7219, -1.7267, 5.097], [15.3518, -5.0141, 5.097], [15.2715, -5.0024, 8.3726], [15.1062, -1.7247, 1.6851], [15.2718, -1.7385, 5.1088], [15.3518, -1.7267, 8.3843], [15.0425, 1.6852, 1.685], [15.1064, 1.6852, 5.095], [15.0781, 1.6851, 8.3407], [15.1062, 5.095, 1.6851], [15.2717, 5.1087, 5.1087], [15.3518, 5.097, 8.3843], [15.352, 8.3843, 5.0971], [25.3826, -1.7384, 8.3726], [18.6091, -5.1742, 8.5446], [18.6089, -1.5666, 4.9368], [18.4646, -1.5666, 8.5446], [18.4162, 1.6851, 1.6851], [18.6583, 1.6852, 4.8486], [18.4155, 1.6852, 8.6327], [18.609, 4.9369, 4.9367], [18.4647, 4.9368, 8.5446], [18.6091, 8.5444, 8.5445], [21.8022, -1.7384, 8.3724], [21.9956, 1.6851, 5.1405], [21.9674, 1.6851, 8.3861], [21.8022, 5.1088, 8.3725], [25.2173, 1.6852, 8.3863]]}}}}, "for reference, copper's vacancy, calculated alike": {"migration barrier, eV": {"r²SCAN": 0.81, "PBEsol": 0.82, "RPBE": 0.69}, "activation energy, with its formation, eV": {"r²SCAN": 1.96, "PBEsol": 2.07, "RPBE": 1.68}}, "run_times": ["r²SCAN relaxation of the crystal, and its stresses in each functional, in our DFT code (2 atoms): 22 s on 16 vCPUs (AMD EPYC).", "r²SCAN relaxation in our DFT code (108 atoms): 13 s on 16 vCPUs (AMD EPYC).", "r²SCAN single point, with a search for lower electronic states, in our DFT code (108 atoms): 353 s on 16 vCPUs (AMD EPYC).", "PBEsol single point, with a search for lower electronic states, in our DFT code (108 atoms): 149 s on 16 vCPUs (AMD EPYC).", "RPBE single point, with a search for lower electronic states, in our DFT code (108 atoms): 196 s on 16 vCPUs (AMD EPYC).", "r²SCAN vibrations in our DFT code, 4 runs (107 to 108 atoms): 9 to 53 s each on one H200.", "search for forms and paths on a learned potential (107 atoms): 212 s on 16 vCPUs (AMD EPYC).", "r²SCAN single points on proposed structures in our DFT code (107 atoms): 112 s on 16 vCPUs (AMD EPYC).", "r²SCAN relaxation in our DFT code (107 atoms): 7 s on one H200.", "r²SCAN climbing-image elastic band in our DFT code (107 atoms): 23 s on one H200.", "r²SCAN single point, with a search for lower electronic states, in our DFT code, 2 runs (107 atoms): 16 to 20 s each on one H200.", "PBEsol single point, with a search for lower electronic states, in our DFT code, 2 runs (107 atoms): 12 to 14 s each on one H200.", "RPBE single point, with a search for lower electronic states, in our DFT code, 2 runs (107 atoms): 12 to 14 s each on one H200."]}